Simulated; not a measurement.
{"material": "F-43m AlSb(110) on I-42d CuGaTe₂(110)", "family": "junctions of semiconductors and insulators", "design": {"substrate": "CuGaTe2", "film": "AlSb", "fit": 1}, "method": "One abrupt interface between two stoichiometric slabs in vacuum, at 0 K, with the film strained to the substrate. Indices are on the axes of each space group's standard setting. Each crystal was relaxed beforehand in r²SCAN+rVV10 in VASP. The learned potential PET-MAD ranked its faces and endings, and with D3 chose the arrangement, and but for magnetic metals and some other magnets set the film's thinning and inner displacements and each slab's far face, which DFT holds as they are. r²SCAN+rVV10 in our DFT code (PAW, 480 eV, dipole correction) relaxed up to 6 Å on each side of the interface, and the same atoms of each slab alone, for up to three pairs of endings. The values are those of the pair with the highest work of separation less the cost of its two cuts, which is the potential's less what the bare slabs gain in DFT. Band edges are those of the unstrained bulk crystals in HSE06, plus any spin–orbit shift from r²SCAN in VASP, lined up by the atoms' potentials in each slab's middle, and followed to the interface along any field there.", "check_against_measurements": {"summary": "The valence offsets were compared with published measurements on 103 pairs, whatever face was measured, and the conduction offsets on 40, many of them derived from measured gaps. They were 0.91 and 0.93 eV off (root mean square). Half of the valence offsets were within 0.38 eV, but 19 missed by over 1 eV, and the worst by 3.9 eV. Sorted afterwards, those with a face that is said to be made neutral by a partly filled plane, or with a warning of a field, did no better than predicting no change, and those with a gap of over 6 eV were about 1.2 eV off. The work and the dipole are unchecked. About a fifth of the library was added after this comparison: most of its magnets, ordered alloys and semimetals, every crystal of over 24 atoms, and those with Pr, Nd or a noble gas.", "properties": {"valence offset": {"bar": "missed, with a mean error in a change of 0.92 eV, against a bar of 0.35 and 1.76 for predicting no change", "least_change_taken_as_resolved": "0.95 eV"}, "conduction offset": {"bar": "missed, with a mean error in a change of 0.70 eV, against a bar of 0.35 and 1.42 for predicting no change", "least_change_taken_as_resolved": "0.95 eV"}}}, "known_limit": "Our DFT code often warns that a k-mesh, which is shifted off Γ, lacks the crystal's symmetry. For 107 bulk crystals with that warning, the HSE06 gaps were within 0.1 eV of VASP's. Its effect on the slabs is untested.", "warnings": ["Nothing tests how far the two crystals would react in time, or whether this interface could be grown. Other faces, endings or oxygen contents can give very different values."], "substrate": {"formula": "CuGaTe2", "space_group": "I-42d", "lattice_lengths_A": [6.003, 6.003, 11.971], "face": "(110)", "cells_in_the_ending": 1, "outer_planes_before_relaxing": "CuGaTe₂, CuGaTe₂ at 2.2 Å", "on_the_relaxed_bare_face": "each element's outermost atom lies at a depth of 0.0 Å for Te, 0.9 Å for Ga and 0.9 Å for Cu", "hse06_gap_eV": 1.2, "r2scan_rvv10_gap_without_spin_orbit_coupling_eV": 0.78, "spin_orbit_coupling_included": true, "bare_ionisation_energy_eV": 4.98, "bare_electron_affinity_eV": 3.78}, "film": {"formula": "AlSb", "space_group": "F-43m", "lattice_lengths_A": [6.165, 6.165, 6.165], "face": "(110)", "cells_in_the_ending": 1, "outer_planes_before_relaxing": "AlSb, AlSb at 2.2 Å", "on_the_relaxed_bare_face": "each element's outermost atom lies at a depth of 0.0 Å for Sb and 0.8 Å for Al", "note": "The lattice lengths are the unstrained crystal's, and the bare levels the strained film's.", "hse06_gap_eV": 1.55, "r2scan_rvv10_gap_without_spin_orbit_coupling_eV": 1.45, "spin_orbit_coupling_included": true, "bare_ionisation_energy_eV": 4.94, "bare_electron_affinity_eV": 3.39}, "fit": "2 cells of AlSb(110) on 1 of CuGaTe₂(110), with [1-1-2] along [1-11], in 50.8 Å² and 88 atoms; the film is strained by −2.6% and −2.9% in the plane and +2.1% along its normal", "values": {"valence_offset_eV": 0.04, "conduction_offset_eV": 0.4, "work_of_separation_J_per_m2": 1.23, "shortest_distance_across_A": 2.52, "interface_dipole_eV": -0.0, "alignment": "between types I and II, as the two valence edges are nearly level"}, "standard_errors": {}, "definitions": {"valence_offset_eV": "The film's valence edge less the substrate's.", "conduction_offset_eV": "The film's conduction edge less the substrate's.", "work_of_separation_J_per_m2": "The energy to part the interface into two relaxed slabs, with the film still strained.", "shortest_distance_across_A": "The shortest distance between an atom of the substrate and one of the film.", "interface_dipole_eV": "How far joining raises the film's levels against the substrate's, from where a common vacuum level puts them."}, "search": ["the learned potential PET-MAD, with D3's dispersion, relaxed 32 placings, and has a work of separation of 1.25 J/m² for this one", "CuGaTe₂ ends, before relaxing and in one cell of its face, in CuGaTe₂, CuGaTe₂ at 2.2 Å", "AlSb ends, before relaxing and in one cell of its face, in AlSb, AlSb at 2.2 Å"], "other_endings": [], "bonding": "shortest distance across 2.52 Å (Sb–Cu, the film's atom first); contacts within 1.17 times their covalent radii and 0.7 Å of both atoms' shortest: Sb–Cu 2.0 per nm² at 2.52 Å, Sb–Ga 2.0 per nm² at 2.62 Å, Al–Te 3.9 per nm² at 2.64–2.70 Å", "structure": {"cell_A": [[7.338, 0.0, 0.0], [-2.427, 6.925, 0.0], [0.0, 0.0, 60.48]], "symbols": "Te Cu Ga Te Te Cu Ga Te Te Cu Ga Te Te Cu Ga Te Te Cu Ga Te Te Cu Ga Te Te Cu Ga Te Te Cu Ga Te Te Cu Ga Te Te Cu Ga Te Te Cu Ga Te Al Sb Al Sb Al Sb Al Sb Al Sb Al Sb Al Sb Al Sb Al Sb Al Sb Al Sb Al Sb Al Sb Al Sb Al Sb Al Sb Al Sb Al Sb Al Sb Al Sb Al Sb Al Sb", "substrate_atoms": 44, "positions_from_the_learned_potential_A": [[-0.09, 2.7, 7.41], [2.1, 3.82, 8.1], [6.86, 0.21, 8.07], [2.34, 6.11, 7.13], [3.66, 2.52, 9.57], [1.43, 6.84, 9.42], [6.1, 3.53, 9.61], [-1.1, 6.15, 9.66], [2.49, 6.08, 11.66], [-0.0, 0.01, 11.72], [2.46, 3.44, 11.72], [-0.03, 2.58, 11.77], [-1.23, 6.02, 13.79], [-1.21, 3.46, 13.84], [3.67, -0.0, 13.84], [3.7, 2.64, 13.89], [0.04, 2.64, 15.92], [2.46, 3.46, 15.97], [0.0, 0.0, 15.97], [2.43, 6.02, 16.01], [3.65, 2.56, 18.04], [3.67, -0.0, 18.09], [-1.21, 3.46, 18.09], [-1.18, 6.1, 18.14], [2.49, 6.1, 20.16], [0.0, 0.0, 20.21], [2.46, 3.46, 20.21], [-0.02, 2.56, 20.26], [-1.23, 6.02, 22.28], [-1.21, 3.46, 22.33], [3.67, -0.0, 22.33], [3.7, 2.64, 22.38], [0.03, 2.64, 24.41], [2.45, 3.46, 24.45], [4.9, 6.92, 24.45], [2.43, 6.01, 24.5], [3.63, 2.54, 26.54], [1.24, 6.91, 26.58], [6.09, 3.48, 26.56], [-1.18, 6.11, 26.61], [2.46, 6.07, 28.65], [4.87, 6.85, 28.68], [2.55, 3.46, 28.78], [0.03, 2.49, 28.7], [5.76, 3.65, 52.51], [3.5, 2.65, 53.35], [2.54, 3.34, 50.96], [2.49, 5.97, 50.79], [-1.17, 3.37, 48.59], [3.68, 2.54, 48.65], [2.52, 3.36, 46.41], [2.49, 5.98, 46.4], [-1.15, 3.36, 44.18], [3.7, 2.52, 44.18], [2.52, 3.36, 41.96], [2.49, 5.98, 41.96], [-1.15, 3.36, 39.73], [3.7, 2.52, 39.73], [2.52, 3.36, 37.51], [2.49, 5.98, 37.51], [-1.14, 3.36, 35.29], [3.71, 2.52, 35.3], [2.52, 3.37, 33.1], [2.52, 5.99, 33.08], [-1.14, 3.48, 30.92], [3.75, 2.49, 30.9], [3.31, 0.18, 52.51], [-1.38, 6.11, 53.35], [-2.34, 6.8, 50.96], [0.04, 2.51, 50.79], [1.29, 6.83, 48.59], [-1.21, 6.0, 48.65], [-2.37, 6.82, 46.41], [0.03, 2.52, 46.4], [1.3, 6.82, 44.18], [-1.18, 5.98, 44.18], [-2.37, 6.82, 41.96], [0.03, 2.52, 41.96], [1.3, 6.82, 39.73], [-1.18, 5.98, 39.73], [-2.37, 6.82, 37.51], [0.03, 2.52, 37.51], [1.31, 6.82, 35.29], [-1.18, 5.99, 35.29], [-2.32, 6.8, 33.05], [0.04, 2.51, 33.07], [1.24, 6.77, 30.9], [-1.26, 6.07, 30.76]], "relaxed_positions_A": [[-0.09, 2.7, 7.41], [2.1, 3.82, 8.1], [6.86, 0.21, 8.07], [2.34, 6.11, 7.13], [3.66, 2.52, 9.57], [1.43, 6.84, 9.42], [6.1, 3.53, 9.61], [-1.1, 6.15, 9.66], [2.49, 6.08, 11.66], [0.0, 0.01, 11.72], [2.46, 3.44, 11.72], [-0.03, 2.58, 11.77], [-1.23, 6.02, 13.79], [-1.21, 3.46, 13.84], [3.67, 0.0, 13.84], [3.7, 2.64, 13.89], [0.04, 2.64, 15.92], [2.46, 3.46, 15.97], [0.0, 0.0, 15.97], [2.43, 6.02, 16.01], [3.65, 2.56, 18.04], [3.67, 0.0, 18.09], [-1.21, 3.46, 18.09], [-1.18, 6.1, 18.14], [2.49, 6.1, 20.16], [0.0, 0.0, 20.21], [2.46, 3.46, 20.21], [-0.02, 2.56, 20.26], [-1.23, 6.02, 22.28], [-1.21, 3.46, 22.33], [3.67, 0.0, 22.33], [3.7, 2.64, 22.38], [0.02, 2.63, 24.42], [2.45, 3.46, 24.45], [4.9, 6.91, 24.44], [2.42, 6.02, 24.5], [3.62, 2.55, 26.54], [1.23, 6.91, 26.56], [6.08, 3.48, 26.56], [-1.19, 6.11, 26.6], [2.46, 6.08, 28.64], [4.89, 6.85, 28.69], [2.55, 3.47, 28.77], [0.04, 2.5, 28.68], [5.78, 3.65, 52.52], [3.52, 2.65, 53.36], [2.56, 3.34, 50.96], [2.51, 5.98, 50.79], [-1.15, 3.37, 48.6], [3.7, 2.54, 48.66], [2.54, 3.36, 46.41], [2.51, 5.98, 46.41], [-1.13, 3.36, 44.19], [3.72, 2.52, 44.19], [2.54, 3.36, 41.96], [2.51, 5.98, 41.96], [-1.13, 3.36, 39.74], [3.72, 2.52, 39.74], [2.54, 3.36, 37.51], [2.51, 5.98, 37.51], [-1.13, 3.36, 35.29], [3.72, 2.52, 35.3], [2.53, 3.37, 33.09], [2.52, 5.99, 33.08], [-1.14, 3.47, 30.91], [3.74, 2.49, 30.88], [3.32, 0.19, 52.52], [-1.36, 6.11, 53.36], [-2.32, 6.8, 50.96], [0.06, 2.52, 50.79], [1.3, 6.84, 48.6], [-1.19, 6.0, 48.66], [-2.35, 6.82, 46.41], [0.05, 2.52, 46.41], [1.32, 6.82, 44.19], [-1.16, 5.98, 44.19], [-2.35, 6.82, 41.96], [0.05, 2.52, 41.96], [1.32, 6.82, 39.74], [-1.16, 5.98, 39.74], [-2.35, 6.82, 37.51], [0.05, 2.52, 37.51], [1.32, 6.81, 35.29], [-1.17, 5.98, 35.3], [-2.31, 6.79, 33.05], [0.05, 2.5, 33.07], [1.25, 6.77, 30.89], [-1.25, 6.06, 30.76]], "largest_force_eV_per_A": 0.016}, "run_times": ["structure search with the learned potential PET-MAD and D3 (88 atoms): 111 s on 16 vCPUs (AMD EPYC).", "r²SCAN+rVV10 potentials and edges of a bulk crystal in our DFT code, 2 runs (2 to 8 atoms): 8 s each on 16 vCPUs (AMD EPYC).", "HSE06 band edges of a bulk crystal in our DFT code, 2 runs (2 to 8 atoms): 15 to 24 s each on 16 vCPUs (AMD EPYC, Intel Xeon).", "r²SCAN+rVV10 relaxation of a slab in our DFT code, 3 runs (44 to 88 atoms): 25 to 118 s each on 16 vCPUs (AMD EPYC).", "r²SCAN+rVV10 single point of a slab in our DFT code, 3 runs (44 to 88 atoms): 27 to 270 s each on 16 vCPUs (AMD EPYC, Intel Xeon)."]}